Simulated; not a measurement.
{"series": "Adsorption of the methylaluminium chlorides on β-Si₃N₄(0001) with 6.0 F and 6.0 NH per nm², beyond DFT", "what_changes": "the number of Cl", "about": "These values are gathered from the members' own records, and the series may have further members that aren't given here. A pair of members is compared in the methods that have both. The methods disagree on it if two put it in opposite orders, each by more than any stated margin, and it's otherwise too close to tell if one is within that margin. Signs are counted likewise. A percentage is null where the mean size is within the margin. Agreement between methods doesn't show that they're right.", "quantities": [{"quantity": "adsorption energy, in eV", "methods_and_checks": ["Plane-wave PAW DFT, with one adsorbate in a periodic slab's cell. A learned potential proposed the poses, r²SCAN+rVV10 relaxed the best, and the other functionals took its lowest structure, which they relaxed again on metals and left as it was elsewhere, so another form may be lower in them. Each value is for the lowest structure found in which the adsorbate stays whole, counted from the clean slab and the free adsorbate, and is negative for binding. A member that reacted in every start, or in effect in its lowest structure, is missing. Reactions weren't searched for and no barrier was calculated, so a member with no remark on a lower product may be only metastable too. Members can also differ in their cell, as each one's coverage shows, and unlike surfaces in their slab's thickness and in how fully they're ended. The methods beyond DFT are single points on r²SCAN+rVV10's structures. The RPA takes the whole slab and PBEsol's orbitals, and rSE adds renormalised single excitations. A CCSD(T)-corrected value is RPA+rSE's on the slab, or failing that r²SCAN+rVV10's, plus CCSD(T)'s difference from it on a capped cluster."], "members": [{"member": "AlMe3", "note": "0.7 per nm²; Al bonded to the surface's F at 2.06 Å; counted from the monomer, though its vapour can be largely dimers; the search also met a lower product of a reaction, at -0.95 eV in r²SCAN+rVV10; in r²SCAN+rVV10 its class is unchecked against measurements; in CCSD(T) its class is unchecked against measurements", "CCSD(T)-corrected": -0.64, "RPA+rSE": -0.66, "RPA": -0.53, "r²SCAN+rVV10": -0.73, "rev-vdW-DF2": -0.59, "RPBE-D3": -0.58, "HSE06-D3": -0.76, "ωB97M-V": -0.74}, {"member": "AlMe2Cl", "note": "0.7 per nm²; Al bonded to the surface's F at 1.97 Å, hydrogen-bonded; counted from the monomer, though its vapour can be largely dimers; in r²SCAN+rVV10 its class is unchecked against measurements; in CCSD(T) its class is unchecked against measurements", "CCSD(T)-corrected": -0.81, "RPA+rSE": -0.82, "RPA": -0.69, "r²SCAN+rVV10": -0.9, "rev-vdW-DF2": -0.75, "RPBE-D3": -0.72, "HSE06-D3": -0.97, "ωB97M-V": -0.92}, {"member": "AlCl3", "note": "0.7 per nm²; Al bonded to the surface's F at 1.88 Å; counted from the monomer, though its vapour can be largely dimers; in r²SCAN+rVV10 its class is unchecked against measurements; in CCSD(T) its class is unchecked against measurements", "CCSD(T)-corrected": -0.99, "RPA+rSE": -0.98, "RPA": -0.87, "r²SCAN+rVV10": -1.08, "rev-vdW-DF2": -0.89, "RPBE-D3": -0.86, "HSE06-D3": -1.14, "ωB97M-V": -1.09}], "agreement": {"margin": 0.05, "all methods": {"on_each_member's_sign": {"agree": 3, "disagree": 0}, "on_each_pair's_order": {"agree": 3, "disagree": 0}}, "RPA+rSE against CCSD(T)-corrected": {"on_each_member's_sign": {"agree": 3, "disagree": 0}, "on_each_pair's_order": {"agree": 3, "disagree": 0}, "mean_difference": -0.00667, "mean_absolute_difference_as_percent_of_the_mean_size": 1.6, "mean_absolute_difference_in_changes_between_members_as_percent_of_their_mean_size": 8.6}, "RPA against CCSD(T)-corrected": {"on_each_member's_sign": {"agree": 3, "disagree": 0}, "on_each_pair's_order": {"agree": 3, "disagree": 0}, "mean_difference": 0.117, "mean_absolute_difference_as_percent_of_the_mean_size": 14.3, "mean_absolute_difference_in_changes_between_members_as_percent_of_their_mean_size": 2.9}, "r²SCAN+rVV10 against CCSD(T)-corrected": {"on_each_member's_sign": {"agree": 3, "disagree": 0}, "on_each_pair's_order": {"agree": 3, "disagree": 0}, "mean_difference": -0.09, "mean_absolute_difference_as_percent_of_the_mean_size": 11.1, "mean_absolute_difference_in_changes_between_members_as_percent_of_their_mean_size": 0.0}, "rev-vdW-DF2 against CCSD(T)-corrected": {"on_each_member's_sign": {"agree": 3, "disagree": 0}, "on_each_pair's_order": {"agree": 3, "disagree": 0}, "mean_difference": 0.07, "mean_absolute_difference_as_percent_of_the_mean_size": 8.6, "mean_absolute_difference_in_changes_between_members_as_percent_of_their_mean_size": 14.3}, "RPBE-D3 against CCSD(T)-corrected": {"on_each_member's_sign": {"agree": 3, "disagree": 0}, "on_each_pair's_order": {"agree": 3, "disagree": 0}, "mean_difference": 0.0933, "mean_absolute_difference_as_percent_of_the_mean_size": 11.5, "mean_absolute_difference_in_changes_between_members_as_percent_of_their_mean_size": 20.0}, "HSE06-D3 against CCSD(T)-corrected": {"on_each_member's_sign": {"agree": 3, "disagree": 0}, "on_each_pair's_order": {"agree": 3, "disagree": 0}, "mean_difference": -0.143, "mean_absolute_difference_as_percent_of_the_mean_size": 17.6, "mean_absolute_difference_in_changes_between_members_as_percent_of_their_mean_size": 11.4}, "ωB97M-V against CCSD(T)-corrected": {"on_each_member's_sign": {"agree": 3, "disagree": 0}, "on_each_pair's_order": {"agree": 3, "disagree": 0}, "mean_difference": -0.103, "mean_absolute_difference_as_percent_of_the_mean_size": 12.7, "mean_absolute_difference_in_changes_between_members_as_percent_of_their_mean_size": 2.9}}}]}